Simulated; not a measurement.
{"film": "amorphous In–Ga–Zn oxide (In:Ga:Zn = 3:1:2)", "defect": "one added O", "series": "Added O atoms in amorphous In–Ga–Zn oxide (In:Ga:Zn = 3:1:2), from site to site", "method": "Plane-wave PAW DFT in our DFT code, at the one k-point (¼, ¼, ¼) and at the film's own fixed lattice. r²SCAN found the structures, with the middle of a smooth cutoff at 330 eV in the searches and then at 540 eV. HSE06, DD-PBE0 and HISS are single points at those structures, at 510 eV. DD-PBE0 has 1/ε∞ = 0.26 of exact exchange, by the film's calculated ε∞, and HISS is a double range-separated hybrid. An even number of electrons was relaxed without spin, and then tested for a lower magnetic state in r²SCAN, but in the hybrids only at a peroxide's saddles with a narrow gap. \"HSE06, relaxed\" is no single point, but has each structure converged again in HSE06. At each charge DFT relaxed starting structures about the site. Where a first round of those gave a form of the wanted sort, with an even number of electrons, a learned potential proposed more. The lowest form of that sort was taken, which needn't be the lowest in the cell. Where hops were searched, it then settled, step by step, into any lower minimum that it reaches with its charge kept, either over less than 0.2 eV or, if that minimum is no hop away, by a way no higher than its lowest hop. The film wasn't annealed about it. At −2 the added O is an oxide ion like the rest, and is taken to be the one that is left over when all O are matched to the perfect film's sites by the least movement. At 0 two O are bonded, as a peroxide. The first starts lay within about 3.5 Å of the chosen O, and were followed wherever they relaxed to. The charge −1, which has one hole within 4.2 Å of the added O, was searched from their forms. A single hole counts as trapped if two atoms have at least 0.45 of its spin in r²SCAN, by Hirshfeld's moments. r²SCAN tends to spread a hole, and to distort the film too little about it. It may find none where a hybrid would, and the hybrids' single points may bind one too weakly. That, or a missed form, would make the correlation energy U too low. So a hole was also relaxed in HSE06 directly, with the metals pushed back from one O near the defect, and the spin set there. It began from r²SCAN's lowest minimum, or from the form with no hole, and r²SCAN's starts may include its result. In \"HSE06, relaxed\", levels and comparisons between sites take the lower of the two forms, unless that hole went over 4.2 Å away. Where it's over 0.1 eV the lower, those comparisons leave out the other methods' values that involve this charge, as a film's means always do. They leave out those values in every method where HSE06's hole didn't stay at the defect, and r²SCAN's lies over 0.2 eV above one that spread or went elsewhere. A hop moves the defect by over 1.5 Å, or changes which anions are bonded to each other. It keeps its charge all the way, and in r²SCAN has a barrier back of at least 0.15 eV. Ways on which the charge leaves for a band weren't aimed at, and don't count. An oxide ion often moves by pushing on the next, so any O within 3 Å of it may make that move. But where the spare's own place moves no more than 1.5 Å, it's called a rearrangement, and isn't ranked among the ion's hops. A peroxide's paths were searched without spin, so a lower one on which its two holes part would be missed. A hop's barrier is r²SCAN's highest saddle over the start, with no zero-point energy or correction for images. Where it has several, those within 0.1 eV of that one were tested too, and some lower ones, as where its prefactor is large. So was every saddle at which a peroxide's bond is over 1.6 Å long, or shared with a third O, as the hybrids raise those. Its rate adds the waiting time over any of them that lengthens the wait by a quarter or more in some method. An untested one may still be the slowest. A rate is along that one way, and counts no time in any minimum but the start. A hop's end may fall further. A single hop may be undone, so these aren't the activation energies of diffusion. Climbing-image nudged elastic bands (NEBs) ran towards the likeliest neighbouring minima. A saddle was sought at each hump, and any that converged was relaxed down both sides, until saddles, or NEBs with no hump, joined the two ends, or a few rounds had run. The lowest hops found are given, with each sort of end in turn. Rates are from harmonic transition-state theory with quantum modes and no thermal expansion, times Skodje and Truhlar's tunnelling factor for a parabolic barrier. A prefactor is one saddle's rate divided by exp(−barrier/kT), so it includes the zero-point energy, which the barrier leaves out. Every method's rate has r²SCAN's prefactor, in which any other mode within 15 cm⁻¹ of zero counts as 15. The modes are the whole cell's, at the lower cutoff. Structures and charges are r²SCAN's. A way that was still unjoined after a few rounds of NEBs was dropped, unless those put it under every joined hop, in which case more were run. In, Ga and Zn count as bonded to O, F or N within 2.65, 2.35 and 2.5 Å, and to Cl within 0.35 more. Two anions are bonded within 2.1 Å, or 2.3 with Cl. A metal's count of O leaves out an added O₂. Its bond to O is broken or made if it passes that length by 0.15 Å on both sides.", "film's_making": "The film is modelled by 7 cubic, periodic and stoichiometric cells of 168 atoms, with no surface and no hydrogen of their own. A learned potential cooled each from a melt, at 10 K/ps from 1,900 to 700 K, at no pressure. 1 more of this film's cells was dropped for beginning to crystallise. r²SCAN relaxed the cells to zero pressure, though a cube keeps a shear stress of about 1 GPa, and aged them: it put a vacancy (neutral, and +2) or a proton at each O, or a hydride beside each metal atom, relaxed, undid that and relaxed again, and kept any form that was over 0.04 eV lower with no O–O or metal–metal bond. A wider search can still find lower ones. A sputtered or ALD film isn't made so, and its structure may differ.", "known_errors": "At 14 sites of seven such defects in two compositions, r²SCAN's search was repeated with about twice the starts and paths. Two, of F and Cl in an O's place, found lower starts and hadn't ended. Of the others' 14 lowest barriers, eight stayed within 0.05 eV, and six fell, by 3 to 23%, so a lower hop is often missed. Converged again in cells four times as large, in r²SCAN at the lower cutoff, 13 barriers moved by 0.06 eV (root mean square; 4% of their mean), and one of them by about 20%. Another, which moves 26 atoms, didn't converge there. At the same structures, 94 r²SCAN barriers, none of them O₂'s, differed in VASP by 0.05 eV (root mean square; 4% of their mean), and the oxide ion's by 9%. Against the RPA at the same structures, 131 barriers of F, Cl, N₂ and the oxide ion differed by 8% in r²SCAN, 4% in HSE06, 5% in DD-PBE0 and 14% in HISS (root mean squares, over their mean of 1.3 eV). But 31 of a peroxide were on average 5% under the RPA's in r²SCAN, and 28% over it in HSE06, 33% in DD-PBE0 and 55% in HISS. These defects' prefactors weren't tested, and nor was the harmonic approximation.", "lab_check": "We know of no measured barrier or rate that is surely this defect's, so these values are unchecked.", "cell": {"atoms": "In36 Ga12 Zn24 O96", "side_Å": 12.97, "film's_density_g/cm³": 6.19}, "site": "cell 1, site 154, an O that was chosen at random, apart from its cell's others", "charges": [{"charge": "−2", "start": {"it_is": "an oxide ion", "its_anions": [{"atom": "O", "its_metals_(and_how_many_O_each_has)": "Zn at 1.98 Å (4 O), Zn at 1.99 Å (4 O), In at 2.15 Å (5 O), In at 2.34 Å (6 O)", "Bader_charge_e": -1.28}]}, "other_charges'_lowest_forms,_with_electrons_at_the_conduction_edge": {"0": {"away_Å": 2.5, "over_this_start,_with_that_move_but_no_barrier_eV": {"r²SCAN": 0.92, "HSE06": 1.15, "DD-PBE0": 1.83, "HISS": 1.92, "HSE06, relaxed": 1.23}}, "−1": {"away_Å": 0.2, "over_this_start,_with_that_move_but_no_barrier_eV": {"r²SCAN": 0.78, "HSE06": 1.47, "DD-PBE0": 1.86, "HISS": 2.25, "HSE06, relaxed": 1.24}}}, "search": "22 relaxations at neighbouring places, 20 NEBs and 21 saddles, some of which may be the same", "hops": [{"hop": "the spare oxide ion moves on", "the_spare's_place_moves,_whichever_O_takes_it,_by_Å": 3.91, "saddles_on_the_way": 1, "film's_change": {"furthest_move": "O by 1.98 Å", "move_over_0.5_Å": "6 O, 2 Zn and 2 In", "bonds_broken": "2 In–O and 4 Zn–O", "bonds_made": "3 In–O and 3 Zn–O"}, "saddle": {"its_unstable_mode_moves_most": "O", "moving_O's_metals": "In at 2.06 Å (5 O), In at 2.12 Å (5 O), In at 2.41 Å (6 O)", "atoms_within_3.5_Å_of_the_moving_O_xyz": "O 0.00 0.00 0.00; In -1.13 -0.85 -1.49; In 1.87 0.39 -0.93; In -0.93 0.29 2.20; O 1.19 0.72 2.27; O 1.10 -1.21 -2.18; O -1.22 -1.68 1.83; O -2.18 1.04 -1.60; O 2.13 2.32 -0.08; In 0.21 -2.98 1.19; In 0.99 2.72 1.70; Zn -3.33 0.49 -0.05", "imaginary_wavenumber_cm⁻¹": 60}, "end": {"it_is": "an oxide ion", "its_anions": [{"atom": "O", "its_metals_(and_how_many_O_each_has)": "In at 2.10 Å (5 O), In at 2.15 Å (6 O), In at 2.43 Å (6 O)", "Bader_charge_e": -1.27}]}, "end_over_the_start_eV": {"r²SCAN": 0.58, "HSE06": 0.72, "DD-PBE0": 0.73, "HISS": 0.93, "HSE06, relaxed": 0.7}, "barrier_eV": {"r²SCAN": 0.86, "HSE06": 0.98, "DD-PBE0": 0.99, "HISS": 1.17, "HSE06, relaxed": 0.96}, "barrier's_range_across_methods": {"eV": 0.31, "percent_of_their_mean": 31}, "zero-point_change_eV": -0.04, "rates": {"100 °C": {"prefactor_THz": 17.0, "log10_of_the_rate_per_second": {"r²SCAN": 1.7, "HSE06": 0.1, "DD-PBE0": -0.1, "HISS": -2.5, "HSE06, relaxed": 0.2}, "range_in_decades": 4.2}, "250 °C": {"prefactor_THz": 15.0, "log10_of_the_rate_per_second": {"r²SCAN": 4.9, "HSE06": 3.8, "DD-PBE0": 3.7, "HISS": 1.9, "HSE06, relaxed": 3.9}, "range_in_decades": 3.0}, "400 °C": {"prefactor_THz": 14.0, "log10_of_the_rate_per_second": {"r²SCAN": 6.7, "HSE06": 5.8, "DD-PBE0": 5.7, "HISS": 4.4, "HSE06, relaxed": 5.9}, "range_in_decades": 2.3}}}, {"hop": "the spare oxide ion moves on", "the_spare's_place_moves,_whichever_O_takes_it,_by_Å": 2.77, "saddles_on_the_way": 2, "film's_change": {"furthest_move": "O by 1.63 Å", "move_over_0.5_Å": "8 O, 2 Zn and 1 In", "bonds_broken": "3 In–O and 4 Zn–O", "bonds_made": "5 In–O and 6 Zn–O"}, "saddle": {"its_unstable_mode_moves_most": "O", "moving_O's_metals": "Zn at 2.02 Å (5 O), Zn at 2.06 Å (4 O), In at 2.12 Å (5 O), In at 2.57 Å (6 O)", "atoms_within_3.5_Å_of_the_moving_O_xyz": "O 0.00 0.00 0.00; Zn -0.13 -1.10 -1.68; Zn 1.06 1.45 -1.01; In -1.69 -0.91 0.91; O 1.30 0.23 2.11; In -0.16 1.82 1.81; O -2.18 -0.70 -1.27; O 1.34 0.16 -2.39; Zn 1.24 -2.46 0.67; Zn 2.80 0.15 0.84; O -1.93 0.78 2.13; O 0.78 2.86 0.26; O -0.46 -2.61 1.61; Zn -2.65 1.25 -1.03; O 0.22 -3.07 -1.05; O 2.92 -1.67 -0.01; O -1.42 2.72 -1.44", "imaginary_wavenumber_cm⁻¹": 77}, "end": {"it_is": "an oxide ion", "its_anions": [{"atom": "O", "its_metals_(and_how_many_O_each_has)": "Zn at 1.96 Å (5 O), Zn at 2.09 Å (4 O), Zn at 2.12 Å (5 O), In at 2.15 Å (5 O)", "Bader_charge_e": -1.27}]}, "end_over_the_start_eV": {"r²SCAN": 0.86, "HSE06": 0.92, "DD-PBE0": 0.92, "HISS": 1.04, "HSE06, relaxed": 0.92}, "barrier_eV": {"r²SCAN": 1.03, "HSE06": 1.12, "DD-PBE0": 1.13, "HISS": 1.29, "HSE06, relaxed": 1.12}, "barrier's_range_across_methods": {"eV": 0.26, "percent_of_their_mean": 23}, "zero-point_change_eV": -0.05, "rates": {"100 °C": {"prefactor_THz": 110.0, "log10_of_the_rate_per_second": {"r²SCAN": 0.1, "HSE06": -1.0, "DD-PBE0": -1.2, "HISS": -3.4, "HSE06, relaxed": -1.1}, "range_in_decades": 3.5}, "250 °C": {"prefactor_THz": 92.0, "log10_of_the_rate_per_second": {"r²SCAN": 4.0, "HSE06": 3.2, "DD-PBE0": 3.1, "HISS": 1.5, "HSE06, relaxed": 3.2}, "range_in_decades": 2.5}, "400 °C": {"prefactor_THz": 86.0, "log10_of_the_rate_per_second": {"r²SCAN": 6.2, "HSE06": 5.6, "DD-PBE0": 5.5, "HISS": 4.2, "HSE06, relaxed": 5.6}, "range_in_decades": 2.0}}}], "barriers_of_the_other_hops_that_were_found,_in_r²SCAN_at_the_lower_cutoff_eV": [1.5], "notes": ["In r²SCAN, another charge's lowest form lies under the top of every hop that was found, so it may sooner change its charge. Doing so in place may take more."]}, {"charge": "0", "start": {"it_is": "a peroxide ion", "bonds": ["O–O at 1.480 Å"], "its_anions": [{"atom": "O", "its_metals_(and_how_many_O_each_has)": "Ga at 2.09 Å (5 O), In at 2.23 Å (6 O)", "Bader_charge_e": -0.71}, {"atom": "O", "its_metals_(and_how_many_O_each_has)": "Zn at 1.98 Å (4 O), Zn at 2.08 Å (5 O), In at 2.63 Å (5 O)", "Bader_charge_e": -0.72}]}, "other_charges'_lowest_forms,_with_electrons_at_the_conduction_edge": {"−1": {"away_Å": 2.5, "over_this_start,_with_that_move_but_no_barrier_eV": {"r²SCAN": -0.15, "HSE06": 0.31, "DD-PBE0": 0.02, "HISS": 0.33, "HSE06, relaxed": 0.01}}, "−2": {"away_Å": 2.5, "over_this_start,_with_that_move_but_no_barrier_eV": {"r²SCAN": -0.92, "HSE06": -1.15, "DD-PBE0": -1.83, "HISS": -1.92, "HSE06, relaxed": -1.23}}}, "search": "36 relaxations at neighbouring places, 17 NEBs and 20 saddles, some of which may be the same", "hops": [{"hop": "the O–O bond passes to another pair of O", "saddles_on_the_way": 1, "film's_change": {"furthest_move": "O by 1.31 Å", "move_over_0.5_Å": "1 O, 1 In and 1 Ga", "bonds_broken": "1 Ga–O and 1 Zn–O", "bonds_made": "1 In–O and 1 Zn–O"}, "saddle": {"its_unstable_mode_moves_most": "O", "bonds": ["O–O at 2.002 Å", "O–O at 1.887 Å"], "its_anions": [{"atom": "O", "its_metals_(and_how_many_O_each_has)": "Ga at 2.04 Å (5 O), Zn at 2.10 Å (5 O), In at 2.22 Å (6 O)", "Bader_charge_e": -1.07}, {"atom": "O", "its_metals_(and_how_many_O_each_has)": "Zn at 1.98 Å (4 O), In at 2.16 Å (6 O), In at 2.26 Å (6 O)", "Bader_charge_e": -1.01}, {"atom": "O", "its_metals_(and_how_many_O_each_has)": "Zn at 2.00 Å (4 O), Zn at 2.15 Å (5 O), In at 2.54 Å (6 O)", "Bader_charge_e": -0.69}], "moving_O's_metals": "Zn at 2.00 Å (4 O), Zn at 2.15 Å (5 O), In at 2.54 Å (6 O)", "atoms_within_3.5_Å_of_the_moving_O_xyz": "O 0.00 0.00 0.00; O 1.70 0.69 0.44; O -1.55 -1.04 -0.73; Zn -0.28 0.16 1.98; Zn -1.55 1.03 -1.09; In 1.51 1.23 -1.64; Ga -0.05 -2.05 -1.68; O 0.75 -2.65 -0.06; O 0.96 -0.67 -2.55; In 2.34 -1.41 0.94; O -0.22 2.35 -1.70; O 0.73 -1.56 2.41; Zn 1.36 2.50 1.17; O -2.16 -0.39 2.21; O -0.28 2.16 2.31; O -2.80 2.03 0.00", "imaginary_wavenumber_cm⁻¹": 285}, "end": {"it_is": "a peroxide ion", "bonds": ["O–O at 1.539 Å"], "its_anions": [{"atom": "O", "its_metals_(and_how_many_O_each_has)": "Zn at 2.03 Å (4 O), In at 2.20 Å (6 O), In at 2.34 Å (6 O)", "Bader_charge_e": -0.77}, {"atom": "O", "its_metals_(and_how_many_O_each_has)": "Zn at 1.98 Å (4 O), Zn at 2.46 Å (5 O), In at 2.50 Å (6 O)", "Bader_charge_e": -0.71}]}, "end_over_the_start_eV": {"r²SCAN": 0.7, "HSE06": 0.8, "DD-PBE0": 0.8, "HISS": 0.9}, "barrier_eV": {"r²SCAN": 1.02, "HSE06": 1.47, "DD-PBE0": 1.51, "HISS": 1.91, "HSE06, relaxed": 1.48}, "barrier's_range_across_methods": {"eV": 0.9, "percent_of_their_mean": 61}, "zero-point_change_eV": -0.08, "rates": {"100 °C": {"prefactor_THz": 100.0, "log10_of_the_rate_per_second": {"r²SCAN": 0.3, "HSE06": -5.9, "DD-PBE0": -6.4, "HISS": -11.8, "HSE06, relaxed": -5.9}, "range_in_decades": 12.1}, "250 °C": {"prefactor_THz": 75.0, "log10_of_the_rate_per_second": {"r²SCAN": 4.1, "HSE06": -0.3, "DD-PBE0": -0.7, "HISS": -4.5, "HSE06, relaxed": -0.4}, "range_in_decades": 8.6}, "400 °C": {"prefactor_THz": 65.0, "log10_of_the_rate_per_second": {"r²SCAN": 6.2, "HSE06": 2.8, "DD-PBE0": 2.5, "HISS": -0.5, "HSE06, relaxed": 2.7}, "range_in_decades": 6.7}}, "notes": ["At the end, relaxing in HSE06 led to another structure, with a move of 0.9 Å, so that has no value."]}], "barriers_of_the_other_hops_that_were_found,_in_r²SCAN_at_the_lower_cutoff_eV": [1.3, 1.34, 1.71, 1.82, 2.04], "notes": ["In r²SCAN, HSE06, DD-PBE0, HISS and relaxed HSE06, another charge's lowest form lies under the top of every hop that was found, so it may sooner change its charge in a film that has free electrons. Doing so in place may take more."]}], "note_on_the_runs": "A run of rough relaxations has up to four, with the time of all and the steps of the longest.", "run_times": ["rough r²SCAN relaxations of a search, in our DFT code, 15 runs (169 atoms): 416 to 3,306 s each on 4 vCPUs (AMD EPYC, Intel Xeon).", "rough r²SCAN bands, with their saddles and descents, in our DFT code, 37 runs (169 atoms): 228 to 7,850 s each on 4 vCPUs (AMD EPYC, AMD EPYC 9755, Intel Xeon).", "r²SCAN saddle search and single point, in our DFT code, 3 runs (169 atoms): 296 to 527 s each on 8 vCPUs (AMD EPYC 9755, Intel Xeon).", "single points in HSE06, DD-PBE0, HISS, with the search for lower states, in our DFT code, 6 runs (169 atoms): 38 to 57 s each on one H100.", "HSE06 saddle search and single point, in our DFT code, 3 runs (169 atoms): 38 to 54 s each on one H100.", "r²SCAN relaxation and single point, in our DFT code, 3 runs (169 atoms): 220 to 313 s each on 8 vCPUs (AMD EPYC, AMD EPYC 9755).", "HSE06 relaxation and single point, in our DFT code, 3 runs (169 atoms): 24 to 40 s each on one H100.", "the whole cell's rough r²SCAN force constants, by finite differences, in our DFT code, 4 runs (169 atoms): 180 to 203 s each on one H100.", "the whole cell's rough r²SCAN force constants, by finite differences, in our DFT code (169 atoms): 21,708 s on 4 vCPUs (Intel Xeon)."]}